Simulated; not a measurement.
{"formula": "SrPdAg4", "space_group": "P-6m2", "property": "plasma frequency and Fermi velocity", "method": {"name": "r²SCAN", "program": "The DFT code and BoltzTraP2 26.3.1", "known_error": "In our tests on 28 metals, its plasma frequencies missed the measured ones by 13% in the median and were mostly too high, most of all in the magnets Fe and FeSn, at 1.7 and 2.6 times the measured."}, "notes": ["BoltzTraP2 interpolated the bands from 152 irreducible k-points. The sums over the Fermi surface are at 300 K, without spin–orbit coupling. The plasma frequency is Drude's, unscreened. All electrons are taken to have one mean free path λ, which isn't calculated. Correlations that make electrons heavier are left out."], "structure": {"cell": {"a": 5.611, "c": 4.58}, "sites": [["Sr", "1a", 0, 0, 0], ["Pd", "1c", "1/3", "2/3", 0], ["Ag", "1e", "2/3", "1/3", 0], ["Ag", "3k", 0.4991, 0.5009, 0.5]], "relaxed_in": "r²SCAN", "starting_structure": "a guess, made by putting other elements into another crystal's structure, and relaxing or resizing it with learned potentials"}, "values": {"plasma_frequency_eV": 5.57, "rms_fermi_velocity_1e5_m_per_s": 9.1, "resistivity_times_mean_free_path_1e-16_ohm_m2": 15.3, "lowest_plasma_frequency_eV": 5.46, "highest_plasma_frequency_eV": 5.8, "resistivity_times_mean_free_path_along_best_axis_1e-16_ohm_m2": 13.5, "resistivity_times_mean_free_path_along_worst_axis_1e-16_ohm_m2": 16.4}, "ground_state": {"method": "r²SCAN", "program": "dft", "energy_above_hull_meV_per_atom": 0, "magnetic_order": "none"}, "notes_on_the_results": {"notes": ["The plasma frequency is 5.46 eV in the ab plane and 5.80 along c, with a root mean square of 5.57. On their own k-mesh, these sums have 0.30 states per eV and atom at the Fermi level.", "The resistivity times λ is 16.4 × 10⁻¹⁶ Ω m² in the ab plane and 13.5 along c, with a harmonic mean of 15.3."]}, "run_times": {"this_property": ["r²SCAN single point with band energies, 2 runs (6 atoms, 441 k-points): 22 s (bands at 72 k-points) and 22 s (bands at 152 k-points) on 4 vCPUs (AMD EPYC).", "r²SCAN single point with band energies (6 atoms, 441 k-points, bands at 320 k-points): 13 s on 16 vCPUs (AMD EPYC).", "BoltzTraP2, band interpolation and Boltzmann transport, 2 runs (6 atoms, 4 bands): 10 s (72 irreducible k-points) and 10 s (152 irreducible k-points) on 4 vCPUs (AMD EPYC).", "Together these used 7.7 vCPU-minutes."]}}